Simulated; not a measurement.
{"material": "P6₃/mmc WS₂(0001) on P-3m1 BaMg₂As₂(10-11)", "family": "junctions of semiconductors and insulators", "design": {"substrate": "BaMg2As2", "film": "WS2", "fit": 1}, "method": "One abrupt interface between two stoichiometric slabs in vacuum, at 0 K, with the film strained to the substrate. Indices are on the axes of each space group's standard setting. Each crystal was relaxed beforehand in r²SCAN+rVV10 in VASP. The learned potential PET-MAD ranked its faces and endings, and with D3 chose the arrangement, and but for magnetic metals and some other magnets set the film's thinning and inner displacements and each slab's far face, which DFT holds as they are. r²SCAN+rVV10 in our DFT code (PAW, 480 eV, dipole correction) relaxed up to 6 Å on each side of the interface, and the same atoms of each slab alone, for up to three pairs of endings. The values are those of the pair with the highest work of separation less the cost of its two cuts, which is the potential's less what the bare slabs gain in DFT. Band edges are those of the unstrained bulk crystals in HSE06, plus any spin–orbit shift from r²SCAN in VASP, lined up by the atoms' potentials in each slab's middle, and followed to the interface along any field there.", "check_against_measurements": {"summary": "The valence offsets were compared with published measurements on 103 pairs, whatever face was measured, and the conduction offsets on 40, many of them derived from measured gaps. They were 0.91 and 0.93 eV off (root mean square). Half of the valence offsets were within 0.38 eV, but 19 missed by over 1 eV, and the worst by 3.9 eV. Sorted afterwards, those with a face that is said to be made neutral by a partly filled plane, or with a warning of a field, did no better than predicting no change, and those with a gap of over 6 eV were about 1.2 eV off. The work and the dipole are unchecked. About a fifth of the library was added after this comparison: most of its magnets, ordered alloys and semimetals, every crystal of over 24 atoms, and those with Pr, Nd or a noble gas.", "properties": {"valence offset": {"bar": "missed, with a mean error in a change of 0.92 eV, against a bar of 0.35 and 1.76 for predicting no change", "least_change_taken_as_resolved": "0.95 eV"}, "conduction offset": {"bar": "missed, with a mean error in a change of 0.70 eV, against a bar of 0.35 and 1.42 for predicting no change", "least_change_taken_as_resolved": "0.95 eV"}}}, "warnings": ["Nothing tests how far the two crystals would react in time, or whether this interface could be grown. Other faces, endings or oxygen contents can give very different values."], "substrate": {"formula": "BaMg2As2", "space_group": "P-3m1", "lattice_lengths_A": [4.468, 4.468, 7.729], "face": "(10-11)", "cells_in_the_ending": 1, "outer_planes_before_relaxing": "Mg, BaAs at 0.9 Å, As at 1.2 Å, Mg at 2.0 Å", "on_the_relaxed_bare_face": "each element's outermost atom lies at a depth of 0.0 Å for Mg, 0.4 Å for As and 0.5 Å for Ba", "hse06_gap_eV": 1.57, "r2scan_rvv10_gap_without_spin_orbit_coupling_eV": 1.4, "spin_orbit_coupling_included": true, "bare_ionisation_energy_eV": 3.92, "bare_electron_affinity_eV": 2.34}, "film": {"formula": "WS2", "space_group": "P6_3/mmc", "lattice_lengths_A": [3.167, 3.167, 12.419], "face": "(0001)", "cells_in_the_ending": 1, "outer_planes_before_relaxing": "S, W at 1.6 Å", "on_the_relaxed_bare_face": "each element's outermost atom lies at a depth of 0.0 Å for S and 1.6 Å for W", "note": "The lattice lengths are the unstrained crystal's, and the bare levels the strained film's.", "hse06_gap_eV": 1.5, "r2scan_rvv10_gap_without_spin_orbit_coupling_eV": 1.11, "spin_orbit_coupling_included": true, "bare_ionisation_energy_eV": 5.31, "bare_electron_affinity_eV": 3.81}, "fit": "14 cells of WS₂(0001) on 3 of BaMg₂As₂(10-11), with [10-10] along [1-10-1], in 115.9 Å² and 273 atoms; the film is strained by −0.3% and −4.5% in the plane and +1.7% along its normal", "values": {"valence_offset_eV": -0.98, "conduction_offset_eV": -1.05, "work_of_separation_J_per_m2": 0.41, "shortest_distance_across_A": 2.77, "interface_dipole_eV": 0.42, "alignment": "staggered (type II), with the lower conduction edge in WS₂ and the higher valence edge in BaMg₂As₂"}, "standard_errors": {}, "definitions": {"valence_offset_eV": "The film's valence edge less the substrate's.", "conduction_offset_eV": "The film's conduction edge less the substrate's.", "work_of_separation_J_per_m2": "The energy to part the interface into two relaxed slabs, with the film still strained.", "shortest_distance_across_A": "The shortest distance between an atom of the substrate and one of the film.", "interface_dipole_eV": "How far joining raises the film's levels against the substrate's, from where a common vacuum level puts them."}, "search": ["the learned potential PET-MAD, with D3's dispersion, relaxed 32 placings, and has a work of separation of 0.65 J/m² for this one", "BaMg₂As₂ ends, before relaxing and in one cell of its face, in Mg, BaAs at 0.9 Å, As at 1.2 Å, Mg at 2.0 Å", "WS₂ ends, before relaxing and in one cell of its face, in S, W at 1.6 Å"], "other_endings": [], "bonding": "shortest distance across 2.77 Å (S–Mg, the film's atom first); contacts within 1.17 times their covalent radii and 0.7 Å of both atoms' shortest: S–Mg 0.9 per nm² at 2.77 Å, S–Ba 4.3 per nm² at 3.41–3.74 Å", "structure": {"cell_A": [[-6.702, -8.643, 0.0], [6.702, -8.643, 0.0], [0.0, 0.0, 60.48]], "symbols": "Mg As Ba As Mg Mg As Ba As Mg Mg As Ba As Mg Mg As Ba As Mg Mg As Ba As Mg Mg As Ba As Mg Mg As Ba As Mg Mg As Ba As Mg Mg As Ba As Mg Mg As Ba As Mg Mg As Ba As Mg Mg As Ba As Mg Mg As Ba As Mg Mg As Ba As Mg Mg As Ba As Mg Mg As Ba As Mg Mg As Ba As Mg Mg As Ba As Mg Mg As Ba As Mg Mg As Ba As Mg Mg As Ba As Mg S W S S W S S W S S W S S W S S W S S W S S W S S W S S W S S W S S W S S W S S W S S W S S W S S W S S W S S W S S W S S W S S W S S W S S W S S W S S W S S W S S W S S W S S W S S W S S W S S W S S W S S W S S W S S W S S W S S W S S W S S W S S W S S W S S W S S W S S W S S W S S W S S W S S W S S W S S W S S W S S W S S W S S W S", "substrate_atoms": 105, "positions_from_the_learned_potential_A": [[-2.24, -5.52, 6.87], [-0.0, -4.24, 7.26], [4.47, -10.37, 7.39], [-2.24, -7.96, 7.73], [-0.0, -6.72, 8.59], [-0.0, -3.8, 9.93], [4.47, -11.14, 10.7], [-0.0, -0.03, 10.96], [-0.0, -6.19, 11.2], [-2.23, -4.9, 11.95], [4.47, -10.69, 13.41], [0.0, -0.76, 14.2], [0.0, -6.93, 14.41], [-2.23, -4.46, 14.61], [0.0, -3.17, 15.41], [-0.0, -0.32, 16.87], [0.0, -7.67, 17.66], [-2.23, -5.2, 17.87], [-0.0, -2.73, 18.07], [4.47, -10.08, 18.87], [-0.0, -7.23, 20.33], [-2.23, -5.94, 21.12], [0.0, -3.46, 21.33], [4.47, -9.64, 21.53], [-2.23, -8.35, 22.33], [-2.23, -5.49, 23.79], [-0.0, -4.19, 24.51], [4.47, -10.35, 24.81], [-2.23, -7.9, 25.01], [-0.0, -6.62, 25.78], [0.01, -3.71, 27.18], [4.46, -11.11, 27.98], [-2.25, -8.71, 28.59], [0.01, -6.14, 28.38], [-2.22, -4.86, 29.04], [2.23, -5.52, 6.87], [-2.23, -12.88, 7.26], [-4.47, -10.37, 7.39], [2.23, -7.96, 7.73], [4.47, -6.72, 8.59], [-2.23, -12.44, 9.93], [-4.47, -11.14, 10.7], [-2.24, -8.67, 10.96], [4.47, -6.19, 11.2], [2.23, -4.9, 11.95], [-4.47, -10.69, 13.41], [-2.23, -9.4, 14.2], [4.47, -6.93, 14.41], [2.23, -4.46, 14.61], [-2.23, -11.81, 15.41], [-2.23, -8.96, 16.87], [4.47, -7.67, 17.66], [2.23, -5.2, 17.87], [-2.23, -11.37, 18.07], [-4.47, -10.08, 18.87], [4.47, -7.23, 20.33], [2.23, -5.94, 21.12], [-2.23, -12.11, 21.33], [-4.47, -9.64, 21.53], [2.23, -8.35, 22.33], [2.23, -5.49, 23.79], [-2.24, -12.84, 24.51], [-4.47, -10.35, 24.82], [2.24, -7.9, 25.01], [4.47, -6.62, 25.78], [-2.24, -12.36, 27.16], [-4.46, -11.11, 28.0], [2.2, -8.72, 28.51], [4.48, -6.15, 28.37], [2.27, -4.87, 29.07], [-0.0, -14.16, 6.87], [2.23, -12.88, 7.26], [-0.0, -10.37, 7.39], [-0.0, -16.6, 7.73], [-4.47, -6.72, 8.59], [2.23, -12.44, 9.93], [-0.0, -11.14, 10.7], [2.23, -8.67, 10.96], [-4.47, -6.19, 11.2], [0.0, -13.54, 11.95], [-0.0, -10.69, 13.41], [2.23, -9.4, 14.2], [-4.47, -6.93, 14.41], [-0.0, -13.1, 14.61], [2.23, -11.81, 15.41], [2.23, -8.96, 16.87], [-4.47, -7.67, 17.66], [0.0, -13.84, 17.87], [2.23, -11.37, 18.07], [0.0, -10.08, 18.87], [-4.47, -7.23, 20.33], [0.0, -14.58, 21.12], [2.23, -12.11, 21.33], [-0.0, -9.64, 21.53], [0.0, -16.99, 22.33], [-0.0, -14.14, 23.79], [2.23, -12.84, 24.51], [-0.0, -10.35, 24.8], [0.0, -16.55, 25.01], [-4.47, -6.63, 25.79], [2.23, -12.37, 27.18], [-0.01, -11.1, 27.96], [-0.03, -0.05, 28.6], [-4.47, -6.14, 28.4], [-0.02, -13.47, 29.09], [-2.27, -12.17, 53.61], [3.32, -4.95, 52.02], [-2.28, -12.17, 50.43], [3.32, -4.95, 47.38], [-2.28, -12.16, 45.79], [3.32, -4.95, 44.2], [-2.27, -12.16, 41.06], [3.32, -4.94, 39.47], [-2.27, -12.16, 37.88], [3.33, -4.94, 34.82], [-2.27, -12.16, 33.21], [3.29, -4.94, 31.64], [3.95, -6.61, 53.61], [2.84, -8.04, 52.02], [3.94, -6.61, 50.43], [2.84, -8.04, 47.38], [3.95, -6.61, 45.79], [2.84, -8.04, 44.2], [3.95, -6.6, 41.06], [2.84, -8.03, 39.47], [3.95, -6.6, 37.88], [2.85, -8.03, 34.82], [3.96, -6.59, 33.22], [2.84, -8.03, 31.66], [1.08, -7.84, 53.61], [-0.04, -9.28, 52.02], [1.07, -7.85, 50.43], [-0.03, -9.27, 47.38], [1.08, -7.84, 45.79], [-0.03, -9.27, 44.2], [1.08, -7.84, 41.06], [-0.03, -9.27, 39.47], [1.08, -7.84, 37.88], [-0.03, -9.28, 34.82], [1.08, -7.84, 33.25], [-0.02, -9.25, 31.63], [0.6, -10.93, 53.61], [-0.51, -12.36, 52.02], [0.59, -10.93, 50.43], [-0.51, -12.36, 47.38], [0.6, -10.93, 45.79], [-0.51, -12.36, 44.2], [0.6, -10.92, 41.06], [-0.51, -12.35, 39.47], [0.6, -10.92, 37.88], [-0.51, -12.34, 34.81], [0.6, -10.92, 33.21], [-0.5, -12.38, 31.63], [0.12, -14.02, 53.61], [-0.99, -15.45, 52.02], [0.12, -14.02, 50.43], [-0.99, -15.45, 47.38], [0.12, -14.02, 45.79], [-0.99, -15.45, 44.2], [0.12, -14.01, 41.06], [-0.99, -15.44, 39.47], [0.12, -14.01, 37.88], [-0.99, -15.44, 34.83], [0.12, -14.01, 33.26], [-0.97, -15.45, 31.66], [6.34, -8.46, 53.61], [5.23, -9.89, 52.02], [6.34, -8.47, 50.43], [5.23, -9.89, 47.38], [6.34, -8.46, 45.79], [5.23, -9.89, 44.2], [6.35, -8.45, 41.06], [5.24, -9.88, 39.47], [6.35, -8.45, 37.88], [5.24, -9.89, 34.82], [6.35, -8.45, 33.25], [5.25, -9.88, 31.64], [3.47, -9.7, 53.61], [2.36, -11.13, 52.02], [3.47, -9.7, 50.43], [2.36, -11.13, 47.38], [3.47, -9.69, 45.79], [2.36, -11.12, 44.2], [3.47, -9.69, 41.06], [2.37, -11.12, 39.47], [3.47, -9.69, 37.88], [2.36, -11.11, 34.81], [3.48, -9.69, 33.22], [2.37, -11.12, 31.62], [2.99, -12.78, 53.61], [1.88, -14.22, 52.02], [2.99, -12.79, 50.43], [1.88, -14.21, 47.38], [2.99, -12.78, 45.79], [1.88, -14.21, 44.2], [3.0, -12.77, 41.06], [1.89, -14.21, 39.47], [3.0, -12.78, 37.88], [1.89, -14.2, 34.84], [2.99, -12.77, 33.24], [1.88, -14.2, 31.68], [-4.19, -7.23, 53.61], [-5.3, -8.66, 52.02], [-4.19, -7.23, 50.43], [-5.3, -8.66, 47.38], [-4.19, -7.22, 45.79], [-5.3, -8.65, 44.2], [-4.18, -7.22, 41.06], [-5.29, -8.65, 39.47], [-4.19, -7.22, 37.88], [-5.29, -8.66, 34.83], [-4.19, -7.22, 33.25], [-5.28, -8.65, 31.65], [-4.67, -10.31, 53.61], [0.92, -3.1, 52.02], [-4.67, -10.32, 50.43], [0.92, -3.1, 47.38], [-4.67, -10.31, 45.79], [0.92, -3.1, 44.2], [-4.66, -10.31, 41.06], [0.93, -3.09, 39.47], [-4.66, -10.31, 37.88], [0.92, -3.08, 34.83], [-4.66, -10.31, 33.23], [0.92, -3.1, 31.64], [1.56, -4.76, 53.61], [0.44, -6.19, 52.02], [1.55, -4.76, 50.43], [0.45, -6.19, 47.38], [1.55, -4.75, 45.79], [0.45, -6.19, 44.2], [1.56, -4.75, 41.06], [0.45, -6.18, 39.47], [1.56, -4.75, 37.88], [0.45, -6.18, 34.85], [1.55, -4.74, 33.26], [0.45, -6.18, 31.69], [-0.84, -2.91, 53.61], [-1.95, -4.34, 52.02], [-0.84, -2.91, 50.43], [-1.95, -4.33, 47.38], [-0.84, -2.9, 45.79], [-1.95, -4.33, 44.2], [-0.83, -2.9, 41.06], [-1.94, -4.33, 39.47], [-0.83, -2.9, 37.88], [-1.95, -4.32, 34.83], [-0.83, -2.9, 33.23], [-1.95, -4.34, 31.65], [-1.32, -5.99, 53.61], [-2.43, -7.42, 52.02], [-1.32, -6.0, 50.43], [-2.43, -7.42, 47.38], [-1.32, -5.99, 45.79], [-2.43, -7.42, 44.2], [-1.31, -5.98, 41.06], [-2.42, -7.41, 39.47], [-1.31, -5.98, 37.88], [-2.42, -7.42, 34.83], [-1.31, -5.98, 33.25], [-2.42, -7.4, 31.66], [-1.8, -9.08, 53.61], [-2.91, -10.51, 52.02], [-1.8, -9.08, 50.43], [-2.91, -10.51, 47.38], [-1.8, -9.08, 45.79], [-2.91, -10.51, 44.2], [-1.79, -9.07, 41.06], [-2.9, -10.5, 39.47], [-1.79, -9.07, 37.88], [-2.89, -10.51, 34.8], [-1.79, -9.07, 33.23], [-2.9, -10.49, 31.63]], "relaxed_positions_A": [[-2.24, -5.52, 6.87], [-0.0, -4.24, 7.26], [4.47, -10.37, 7.39], [-2.24, -7.96, 7.73], [-0.0, -6.72, 8.59], [-0.0, -3.8, 9.93], [4.47, -11.14, 10.7], [-0.0, -0.03, 10.96], [-0.0, -6.19, 11.2], [-2.23, -4.9, 11.95], [4.47, -10.69, 13.41], [0.0, -0.76, 14.2], [0.0, -6.93, 14.41], [-2.23, -4.46, 14.61], [0.0, -3.17, 15.41], [0.0, -0.32, 16.87], [0.0, -7.67, 17.66], [-2.23, -5.2, 17.87], [0.0, -2.73, 18.07], [4.47, -10.08, 18.87], [0.0, -7.23, 20.33], [-2.23, -5.94, 21.12], [0.0, -3.46, 21.33], [4.47, -9.64, 21.53], [-2.23, -8.35, 22.33], [-2.23, -5.49, 23.79], [0.0, -4.2, 24.54], [4.47, -10.35, 24.78], [-2.23, -7.91, 25.04], [-0.0, -6.61, 25.77], [0.0, -3.67, 27.17], [4.47, -11.06, 28.02], [-2.22, -8.66, 28.45], [0.01, -6.13, 28.42], [-2.22, -4.84, 28.95], [2.23, -5.52, 6.87], [-2.23, -12.88, 7.26], [-4.47, -10.37, 7.39], [2.23, -7.96, 7.73], [4.47, -6.72, 8.59], [-2.23, -12.44, 9.93], [-4.47, -11.14, 10.7], [-2.24, -8.67, 10.96], [4.47, -6.19, 11.2], [2.23, -4.9, 11.95], [-4.47, -10.69, 13.41], [-2.23, -9.4, 14.2], [4.47, -6.93, 14.41], [2.23, -4.46, 14.61], [-2.23, -11.81, 15.41], [-2.23, -8.96, 16.87], [4.47, -7.67, 17.66], [2.23, -5.2, 17.87], [-2.23, -11.37, 18.07], [-4.47, -10.08, 18.87], [4.47, -7.23, 20.33], [2.23, -5.94, 21.12], [-2.23, -12.11, 21.33], [-4.47, -9.64, 21.53], [2.23, -8.35, 22.33], [2.23, -5.49, 23.79], [-2.24, -12.84, 24.53], [-4.47, -10.35, 24.79], [2.23, -7.91, 25.03], [4.47, -6.61, 25.76], [-2.24, -12.31, 27.15], [-4.46, -11.07, 28.03], [2.23, -8.65, 28.36], [4.48, -6.14, 28.39], [2.27, -4.86, 28.93], [-0.0, -14.16, 6.87], [2.23, -12.88, 7.26], [-0.0, -10.37, 7.39], [-0.0, -16.6, 7.73], [-4.47, -6.72, 8.59], [2.23, -12.44, 9.93], [-0.0, -11.14, 10.7], [2.23, -8.67, 10.96], [-4.47, -6.19, 11.2], [0.0, -13.54, 11.95], [0.0, -10.69, 13.41], [2.23, -9.4, 14.2], [-4.47, -6.93, 14.41], [0.0, -13.1, 14.61], [2.23, -11.81, 15.41], [2.23, -8.96, 16.87], [-4.47, -7.67, 17.66], [0.0, -13.84, 17.87], [2.23, -11.37, 18.07], [0.0, -10.08, 18.87], [-4.47, -7.23, 20.33], [0.0, -14.58, 21.12], [2.23, -12.11, 21.33], [0.0, -9.64, 21.53], [0.0, -16.99, 22.33], [0.0, -14.14, 23.79], [2.24, -12.84, 24.54], [-0.0, -10.36, 24.78], [0.0, -16.55, 25.04], [-4.46, -6.61, 25.78], [2.24, -12.32, 27.16], [0.01, -11.06, 27.99], [-0.01, -0.0, 28.46], [-4.46, -6.14, 28.42], [-0.01, -13.48, 28.91], [-2.29, -12.19, 53.7], [3.3, -4.98, 52.12], [-2.29, -12.19, 50.53], [3.3, -4.97, 47.47], [-2.29, -12.19, 45.88], [3.3, -4.97, 44.3], [-2.28, -12.18, 41.15], [3.31, -4.97, 39.57], [-2.28, -12.18, 37.98], [3.33, -4.95, 34.84], [-2.27, -12.16, 33.23], [3.3, -4.95, 31.65], [3.94, -6.63, 53.7], [2.82, -8.06, 52.12], [3.93, -6.64, 50.53], [2.83, -8.06, 47.47], [3.93, -6.63, 45.88], [2.83, -8.06, 44.3], [3.94, -6.62, 41.15], [2.83, -8.05, 39.57], [3.94, -6.62, 37.98], [2.85, -8.04, 34.84], [3.96, -6.6, 33.24], [2.84, -8.03, 31.66], [1.06, -7.87, 53.7], [-0.05, -9.3, 52.12], [1.06, -7.87, 50.53], [-0.05, -9.3, 47.47], [1.06, -7.86, 45.88], [-0.05, -9.29, 44.3], [1.07, -7.86, 41.15], [-0.04, -9.29, 39.57], [1.07, -7.86, 37.98], [-0.03, -9.28, 34.84], [1.08, -7.84, 33.27], [-0.03, -9.26, 31.65], [0.58, -10.95, 53.7], [-0.53, -12.39, 52.12], [0.58, -10.96, 50.53], [-0.53, -12.38, 47.47], [0.58, -10.95, 45.88], [-0.53, -12.38, 44.3], [0.59, -10.95, 41.15], [-0.52, -12.38, 39.57], [0.59, -10.95, 37.98], [-0.51, -12.35, 34.83], [0.6, -10.93, 33.23], [-0.5, -12.37, 31.64], [0.11, -14.04, 53.7], [-1.01, -15.47, 52.12], [0.1, -14.04, 50.53], [-1.0, -15.47, 47.47], [0.1, -14.04, 45.88], [-1.0, -15.47, 44.3], [0.11, -14.03, 41.15], [-1.0, -15.46, 39.57], [0.11, -14.03, 37.98], [-0.99, -15.45, 34.85], [0.12, -14.02, 33.27], [-0.98, -15.45, 31.67], [6.33, -8.48, 53.7], [5.22, -9.92, 52.12], [6.32, -8.49, 50.53], [5.22, -9.91, 47.47], [6.33, -8.48, 45.88], [5.22, -9.91, 44.3], [6.33, -8.48, 41.15], [5.22, -9.91, 39.57], [6.33, -8.48, 37.98], [5.23, -9.89, 34.84], [6.35, -8.46, 33.26], [5.24, -9.89, 31.65], [3.46, -9.72, 53.7], [2.34, -11.15, 52.12], [3.45, -9.72, 50.53], [2.35, -11.15, 47.47], [3.46, -9.72, 45.88], [2.35, -11.15, 44.3], [3.46, -9.71, 41.15], [2.35, -11.14, 39.57], [3.46, -9.71, 37.98], [2.36, -11.12, 34.83], [3.48, -9.7, 33.24], [2.37, -11.13, 31.64], [2.98, -12.81, 53.7], [1.87, -14.24, 52.12], [2.97, -12.81, 50.53], [1.87, -14.23, 47.47], [2.98, -12.8, 45.88], [1.87, -14.23, 44.3], [2.98, -12.8, 41.15], [1.87, -14.23, 39.57], [2.98, -12.8, 37.98], [1.89, -14.21, 34.86], [2.99, -12.78, 33.25], [1.88, -14.21, 31.68], [-4.2, -7.25, 53.7], [-5.32, -8.68, 52.12], [-4.21, -7.25, 50.53], [-5.31, -8.68, 47.47], [-4.2, -7.25, 45.88], [-5.31, -8.68, 44.3], [-4.2, -7.24, 41.15], [-5.31, -8.67, 39.57], [-4.2, -7.24, 37.98], [-5.29, -8.66, 34.84], [-4.19, -7.22, 33.26], [-5.29, -8.65, 31.66], [-4.68, -10.34, 53.7], [0.91, -3.12, 52.12], [-4.69, -10.34, 50.53], [0.91, -3.12, 47.47], [-4.68, -10.33, 45.88], [0.91, -3.12, 44.3], [-4.68, -10.33, 41.15], [0.92, -3.11, 39.57], [-4.68, -10.33, 37.98], [0.93, -3.09, 34.84], [-4.66, -10.32, 33.24], [0.93, -3.1, 31.65], [1.54, -4.78, 53.7], [0.43, -6.21, 52.12], [1.54, -4.78, 50.53], [0.43, -6.21, 47.47], [1.54, -4.78, 45.88], [0.43, -6.21, 44.3], [1.55, -4.77, 41.15], [0.44, -6.2, 39.57], [1.55, -4.77, 37.98], [0.45, -6.19, 34.87], [1.55, -4.76, 33.27], [0.45, -6.19, 31.69], [-0.85, -2.93, 53.7], [-1.96, -4.36, 52.12], [-0.86, -2.93, 50.53], [-1.96, -4.36, 47.47], [-0.85, -2.93, 45.88], [-1.96, -4.36, 44.3], [-0.85, -2.92, 41.15], [-1.96, -4.35, 39.57], [-0.85, -2.92, 37.98], [-1.95, -4.33, 34.84], [-0.83, -2.9, 33.25], [-1.95, -4.34, 31.66], [-1.33, -6.01, 53.7], [-2.44, -7.45, 52.12], [-1.33, -6.02, 50.53], [-2.44, -7.44, 47.47], [-1.33, -6.01, 45.88], [-2.44, -7.44, 44.3], [-1.33, -6.01, 41.15], [-2.44, -7.44, 39.57], [-1.33, -6.01, 37.98], [-2.42, -7.43, 34.85], [-1.31, -5.99, 33.27], [-2.42, -7.41, 31.66], [-1.81, -9.1, 53.7], [-2.92, -10.53, 52.12], [-1.81, -9.11, 50.53], [-2.92, -10.53, 47.47], [-1.81, -9.1, 45.88], [-2.92, -10.53, 44.3], [-1.8, -9.09, 41.15], [-2.91, -10.52, 39.57], [-1.81, -9.09, 37.98], [-2.9, -10.51, 34.83], [-1.79, -9.08, 33.25], [-2.9, -10.5, 31.64]], "largest_force_eV_per_A": 0.027}, "run_times": ["structure search with the learned potential PET-MAD and D3 (273 atoms): 269 s on 16 vCPUs (AMD EPYC).", "r²SCAN+rVV10 potentials and edges of a bulk crystal in our DFT code, 2 runs (5 to 6 atoms): 4 to 7 s each on 16 vCPUs (AMD EPYC).", "HSE06 band edges of a bulk crystal in our DFT code, 2 runs (5 to 6 atoms): 6 to 10 s each on 16 vCPUs (AMD EPYC).", "r²SCAN+rVV10 relaxation of a slab in our DFT code, 3 runs (105 to 273 atoms): 77 to 1,839 s each on 16 vCPUs (AMD EPYC, Intel Xeon).", "r²SCAN+rVV10 single point of a slab in our DFT code, 3 runs (105 to 273 atoms): 48 to 420 s each on 16 vCPUs (AMD EPYC)."]}